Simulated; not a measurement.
{"film": "amorphous In–Zn oxide (In:Zn = 1:2)", "defect": "an added N₂ molecule", "series": "N₂ molecules in amorphous In–Zn oxide (In:Zn = 1:2), from site to site", "method": "Plane-wave PAW DFT in our DFT code, at the one k-point (¼, ¼, ¼) and at the film's own fixed lattice. r²SCAN found the structures, with the middle of a smooth cutoff at 330 eV in the searches and then at 540 eV. HSE06, DD-PBE0 and HISS are single points at those structures, at 510 eV. DD-PBE0 has 1/ε∞ = 0.249 of exact exchange, by the film's calculated ε∞, and HISS is a double range-separated hybrid. An even number of electrons was relaxed without spin, and then tested for a lower magnetic state in r²SCAN, but not in the hybrids. \"HSE06, relaxed\" is no single point, but has each structure converged again in HSE06. At each charge DFT relaxed starting structures about the site. Where a first round of those gave a form of the wanted sort, with an even number of electrons, a learned potential proposed more. The lowest form of that sort was taken, which needn't be the lowest in the cell. Where hops were searched, it then settled, step by step, into any lower minimum that it reaches with its charge kept, either over less than 0.2 eV or, if that minimum is no hop away, by a way no higher than its lowest hop. The film wasn't annealed about it. Only whole, neutral N₂ was searched. The first starts lay within about 3.5 Å of the chosen O, and were followed wherever they relaxed to. No dispersion correction was added, which would lower a molecule's energy in the film. Its turning and rattling are treated as harmonic vibrations, which is crude in a wide void. A hop moves the defect by over 1.5 Å, or changes which anions are bonded to each other. It keeps its charge all the way, and in r²SCAN has a barrier back of at least 0.15 eV. Ways on which the charge leaves for a band weren't aimed at, and don't count. A hop may only cross the void that it's in, and leaving that can take several times as much, so the lowest doesn't show how mobile it is. It starts beside its cell's widest void, so the barriers to leaving that are probably higher than those between narrower places. A hop's barrier is r²SCAN's highest saddle over the start, with no zero-point energy or correction for images. Where it has several, those within 0.1 eV of that one were tested too, and some lower ones, as where its prefactor is large. Its rate adds the waiting time over any of them that lengthens the wait by a quarter or more in some method. An untested one may still be the slowest. A rate is along that one way, and counts no time in any minimum but the start. A hop's end may fall further. A single hop may be undone, so these aren't the activation energies of diffusion. Climbing-image nudged elastic bands (NEBs) ran towards the likeliest neighbouring minima. A saddle was sought at each hump, and any that converged was relaxed down both sides, until saddles, or NEBs with no hump, joined the two ends, or a few rounds had run. The lowest hops found are given, with each sort of end in turn. Rates are from harmonic transition-state theory with quantum modes and no thermal expansion, times Skodje and Truhlar's tunnelling factor for a parabolic barrier. A prefactor is one saddle's rate divided by exp(−barrier/kT), so it includes the zero-point energy, which the barrier leaves out. Every method's rate has r²SCAN's prefactor, in which any other mode within 15 cm⁻¹ of zero counts as 15. The modes are the whole cell's, at the lower cutoff. Structures and charges are r²SCAN's. A way that was still unjoined after a few rounds of NEBs was dropped, unless those put it under every joined hop, in which case more were run. In, Ga and Zn count as bonded to O, F or N within 2.65, 2.35 and 2.5 Å, and to Cl within 0.35 more. Two anions are bonded within 2.1 Å, or 2.3 with Cl. A metal's count of O leaves out an added O₂. Its bond to O is broken or made if it passes that length by 0.15 Å on both sides.", "film's_making": "The film is modelled by 7 cubic, periodic and stoichiometric cells of 156 atoms, with no surface and no hydrogen of their own. A learned potential cooled each from a melt, at 10 K/ps from 1,900 to 700 K, at no pressure. 1 more of this film's cells was dropped for beginning to crystallise. r²SCAN relaxed the cells to zero pressure, though a cube keeps a shear stress of about 1 GPa, and aged them: it put a vacancy (neutral, and +2) or a proton at each O, or a hydride beside each metal atom, relaxed, undid that and relaxed again, and kept any form that was over 0.04 eV lower with no O–O or metal–metal bond. A wider search can still find lower ones. A sputtered or ALD film isn't made so, and its structure may differ.", "known_errors": "At 14 sites of seven such defects in two compositions, r²SCAN's search was repeated with about twice the starts and paths. Two, of F and Cl in an O's place, found lower starts and hadn't ended. Of the others' 14 lowest barriers, eight stayed within 0.05 eV, and six fell, by 3 to 23%, so a lower hop is often missed. Converged again in cells four times as large, in r²SCAN at the lower cutoff, 13 barriers moved by 0.06 eV (root mean square; 4% of their mean), and one of them by about 20%. Another, which moves 26 atoms, didn't converge there. At the same structures, 94 r²SCAN barriers, none of them O₂'s, differed in VASP by 0.05 eV (root mean square; 4% of their mean), and the oxide ion's by 9%. Against the RPA at the same structures, 131 barriers of F, Cl, N₂ and the oxide ion differed by 8% in r²SCAN, 4% in HSE06, 5% in DD-PBE0 and 14% in HISS (root mean squares, over their mean of 1.3 eV). These defects' prefactors weren't tested, and nor was the harmonic approximation.", "lab_check": "We know of no measured barrier or rate that is surely this defect's, so these values are unchecked.", "cell": {"atoms": "In24 Zn48 O84", "side_Å": 12.48, "film's_density_g/cm³": 6.17}, "site": "cell 5, site 106, an O that was chosen beside its cell's widest void", "charges": [{"charge": "0", "start": {"it_is": "an N₂ molecule", "bonds": ["N–N at 1.096 Å"], "its_anions": [{"atom": "N", "its_metals_(and_how_many_O_each_has)": "In at 2.40 Å (4 O)", "Bader_charge_e": -0.09}, {"atom": "N", "its_metals_(and_how_many_O_each_has)": "Zn at 2.35 Å (4 O)", "Bader_charge_e": -0.03}]}, "search": "12 relaxations at neighbouring places, 16 NEBs and 15 saddles, some of which may be the same", "hops": [{"hop": "N₂ moves to another place", "its_move_Å": 3.43, "saddles_on_the_way": 4, "film's_change": {"furthest_move": "N by 3.92 Å", "move_over_0.5_Å": "2 N, 2 Zn, 6 O and 1 In", "bonds_broken": "1 In–O and 5 Zn–O", "bonds_made": "1 In–O and 5 Zn–O"}, "saddle": {"its_unstable_mode_moves_most": "N", "bonds": ["N–N at 1.101 Å"], "its_anions": [{"atom": "N", "its_metals_(and_how_many_O_each_has)": "Zn at 2.29 Å (3 O)", "Bader_charge_e": -0.1}, {"atom": "N", "its_metals_(and_how_many_O_each_has)": "none", "Bader_charge_e": -0.04}], "atoms_within_3.5_Å_of_the_moving_N_xyz": "N 0.00 0.00 0.00; N 0.71 -0.53 0.66; Zn -0.60 -1.75 -1.35; O 0.43 2.54 -0.68; O -0.74 -0.73 2.49; O 1.13 -1.43 -2.02; Zn 1.63 2.04 0.75; O -2.28 -1.71 -0.58; O 2.91 0.58 0.19; Zn 2.46 0.05 -1.72; Zn 0.08 1.82 -2.40; O -1.25 0.27 -2.74; Zn -0.63 1.21 2.80; In -2.56 -1.44 1.68; O 1.21 1.91 2.59; O -3.38 0.39 0.74", "imaginary_wavenumber_cm⁻¹": 52}, "end": {"it_is": "an N₂ molecule", "bonds": ["N–N at 1.098 Å"], "its_anions": [{"atom": "N", "its_metals_(and_how_many_O_each_has)": "none", "Bader_charge_e": -0.08}, {"atom": "N", "its_metals_(and_how_many_O_each_has)": "none", "Bader_charge_e": -0.05}]}, "end_over_the_start_eV": {"r²SCAN": 1.74, "HSE06": 1.85, "DD-PBE0": 1.85, "HISS": 1.97, "HSE06, relaxed": 1.84}, "barrier_eV": {"r²SCAN": 2.24, "HSE06": 2.39, "DD-PBE0": 2.39, "HISS": 2.53, "HSE06, relaxed": 2.38}, "barrier's_range_across_methods": {"eV": 0.28, "percent_of_their_mean": 12}, "zero-point_change_eV": -0.02, "rates": {"100 °C": {"prefactor_THz": 230.0, "log10_of_the_rate_per_second": {"r²SCAN": -15.9, "HSE06": -18.0, "DD-PBE0": -18.0, "HISS": -19.8, "HSE06, relaxed": -17.8}, "range_in_decades": 3.8}, "250 °C": {"prefactor_THz": 240.0, "log10_of_the_rate_per_second": {"r²SCAN": -7.2, "HSE06": -8.7, "DD-PBE0": -8.7, "HISS": -10.0, "HSE06, relaxed": -8.6}, "range_in_decades": 2.7}, "400 °C": {"prefactor_THz": 240.0, "log10_of_the_rate_per_second": {"r²SCAN": -2.4, "HSE06": -3.5, "DD-PBE0": -3.6, "HISS": -4.6, "HSE06, relaxed": -3.4}, "range_in_decades": 2.1}}}], "barriers_of_the_other_hops_that_were_found,_in_r²SCAN_at_the_lower_cutoff_eV": [2.41, 2.72]}], "note_on_the_runs": "A run of rough relaxations has up to four, with the time of all and the steps of the longest.", "run_times": ["rough r²SCAN relaxations of a search, in our DFT code, 3 runs (158 atoms): 494 to 703 s each on 4 vCPUs (AMD EPYC).", "rough r²SCAN bands, with their saddles and descents, in our DFT code, 16 runs (158 atoms): 506 to 5,046 s each on 4 vCPUs (AMD EPYC, AMD EPYC 9755, Intel Xeon).", "r²SCAN saddle search and single point, in our DFT code (158 atoms): 260 s on 8 vCPUs (AMD EPYC).", "single points in HSE06, DD-PBE0, HISS, with the search for lower states, in our DFT code, 2 runs (158 atoms): 988 to 1,171 s each on 16 vCPUs (Intel Xeon 6975P-C).", "HSE06 saddle search and single point, in our DFT code (158 atoms): 1,352 s on 16 vCPUs (Intel Xeon 6975P-C).", "r²SCAN relaxation and single point, in our DFT code (158 atoms): 190 s on 8 vCPUs (AMD EPYC).", "HSE06 relaxation and single point, in our DFT code (158 atoms): 527 s on 16 vCPUs (AMD EPYC 9755).", "the whole cell's rough r²SCAN force constants, by finite differences, in our DFT code, 2 runs (158 atoms): 159 to 163 s each on one H100."]}